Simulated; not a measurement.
{"formula": "RaMnBi2", "space_group": "I4/mmm", "property": "orbital make-up of the electronic states", "method": {"name": "r²SCAN+rVV10, with Löwdin's projections of the states", "program": "our DFT code", "known_error": "In our tests on 61 crystals, our DFT code and VASP agreed within 0.05 eV on a centre and 1 point on a share nine times in ten, but another choice of orbitals often changes a share by 10 to 60% of itself, and typically moves a centre by 0.1 eV, or by 0.3 for an early metal's d and 0.7 for a metal's p."}, "notes": ["Our DFT code projects the states on free atoms' orbitals, made orthogonal by Löwdin's method, and our own script averages over energy, so counts and shares are approximate.", "A shell's centre is the mean energy of the middle 80% of its filled states, over all its element's atoms, and its marks are the means around their 10% and 90% points. Its count includes its share of the bonds, so a formally empty shell has one too.", "Energies are from the Fermi level, and states are counted down to −12 eV, or −17 for Bi 6s and Bi 6p. A shell may have gaps between its marks, so its centre is a mean and needn't be a level. Weight in a distant band can pull a mark far out, and the centre too.", "Densities of states are of both spins, and are converged to about 5%, except beside narrow peaks and in dips. Those at the Fermi level are averaged over about 0.1 eV, so beside a steep edge they take in its tail.", "The rest of the states lies in shells that aren't named, such as most elements' outer s, or in no orbital, as between the atoms. Most metals' empty p shells aren't projected on, so their neighbours' counts and shares take in part of that weight.", "The empty d shell of Ra is projected on for the shares, and not for the counts.", "The d shell of Ra is wide enough to take in part of the neighbours' states, so its weight at the Fermi level can be too high.", "These states are calculated without spin–orbit coupling, which would split Bi 6p.", "The remaining notes are on the crystal's structure and ground state.", "Nearly all the compounds of Ra from which the hull is built are copies of like elements' compounds, so a missing competing phase is likelier than usual.", "r²SCAN+rVV10 can give a metal moments that are too large, or that the real one lacks, and can choose the wrong order."], "caution": "The crystal's structure or ground state is in some doubt; see the notes after the results.", "values": {"filled_shells": {"Mn 3d": {"electrons_per_atom": 5.4, "centre_eV": -3.79, "lower_mark_eV": -4.4, "upper_mark_eV": -1.9}, "Bi 6s": {"electrons_per_atom": 1.8, "centre_eV": -10.64, "lower_mark_eV": -12.2, "upper_mark_eV": -7.8}, "Bi 6p": {"electrons_per_atom": 4.2, "centre_eV": -2.15, "lower_mark_eV": -4.8, "upper_mark_eV": -0.7}}, "states_at_the_fermi_level_per_eV_per_atom": 0.16, "shares_at_the_fermi_level_percent": {"Bi 6p": 55, "Ra 6d": 41, "Mn 3d": 2, "Bi 6s": 1, "the rest": 2}, "states_at_the_fermi_level_per_eV_per_atom_of_its_element": {"Ra 6d": 0.26, "Mn 3d": 0.011, "Bi 6s": 0.003, "Bi 6p": 0.17}}, "structure": {"cell": {"a": 4.643, "c": 25.319}, "sites": [["Ra", "4e", 0, 0, 0.1146], ["Mn", "4d", 0, 0.5, 0.25], ["Bi", "4c", 0, 0.5, 0], ["Bi", "4e", 0, 0, 0.3157]], "relaxed_in": "r²SCAN+rVV10", "starting_structure": "a guess, made by putting other elements into another crystal's structure, with its cell estimated from like compounds, by learned potentials and a fit to DFT's volumes"}, "ground_state": {"method": "r²SCAN+rVV10", "program": "our DFT code", "energy_above_hull_meV_per_atom": 0, "magnetic_order": "antiferromagnetic"}, "notes_on_the_results": {"notes": ["Within 1.5 eV of the Fermi level the density of states, per eV and atom and averaged over about 0.1 eV, is highest (1.51) at the upper end of that range. Within 1.5 eV of the Fermi level it is lowest (0.049) at +0.15 eV.", "The remaining notes are on the crystal's structure and ground state.", "The ground state's bands, in r²SCAN+rVV10, touch or overlap only slightly, and that functional can close a real gap."]}, "run_times": {"this_property": ["Our DFT code, r²SCAN+rVV10 single point with density of states, 2 runs (8 atoms, 8×8×8 k-mesh, 15×15×15 k-mesh for the density of states, spin-polarised): 3.1 to 3.8 min each on 16 vCPUs (Intel Xeon).", "Of these, the runs added for the analysis of the shells (methods run: r²SCAN+rVV10) used 60 vCPU-minutes.", "Of these, the runs added for the analysis of the Fermi level (methods run: r²SCAN+rVV10) used 50 vCPU-minutes.", "A calculation may also rest on runs that weren't added for it."]}}